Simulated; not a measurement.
{"formula": "CsAlH", "space_group": "R-3m", "property": "effective masses", "method": {"name": "r²SCAN+rVV10 without spin–orbit coupling or phonons, as the bare bands' conductivity masses, averaged over each edge's carriers at 300 K", "program": "The DFT code and BoltzTraP2 26.3.1"}, "notes": ["A carrier's mass is the harmonic mean over directions.", "The distance to the next band is the least at one k-point, among the states within 0.1 eV of the edge.", "Spin–orbit coupling splits a degenerate valence top, and can make the holes' density-of-states mass lighter.", "Coordinates of k are in the reciprocal axes of the conventional cell."], "caution": "Some of these results are doubtful; see the notes after them.", "values": {"electron_mass_mₑ": 0.043, "electron_masses_by_direction_mₑ": {"in the ab plane": 0.029, "along c": 0.92}, "electron_density_of_states_mass_mₑ": 0.079, "effective_density_of_conduction_states_at_300_K_per_cm3": 5.5e+17, "conduction_bottom_at": "zone-boundary point k = (0, 0, 1.5)", "distance_to_the_next_conduction_band_eV": 1.8, "hole_mass_mₑ": 0.57, "hole_masses_by_direction_mₑ": {"in the ab plane": 0.39, "along c": 5.8}, "hole_density_of_states_mass_mₑ": 1.8, "effective_density_of_valence_states_at_300_K_per_cm3": 6e+19, "valence_top_at": "Γ", "distance_to_the_next_valence_band_eV": 0.0}, "structure": {"cell": {"a": 4.938, "c": 22.882}, "sites": [["Cs", "6c", 0, 0, 0.1044], ["Al", "6c", 0, 0, 0.324], ["H", "6c", 0, 0, 0.2492]], "relaxed_in": "r²SCAN+rVV10", "starting_structure": "a guess, made by putting other elements into a known structure and scaling its cell"}, "ground_state": {"method": "r²SCAN+rVV10", "program": "dft", "energy_above_hull_meV_per_atom": 62, "magnetic_order": "none"}, "notes_on_the_results": {"notes": ["Two bands meet at the valence top, to within 5 meV.", "The gap of these bands, 0.12 eV, is well under HSE06's with spin–orbit coupling, 0.36, so a light band's mass is probably too light.", "The remaining notes are on the crystal's structure and ground state.", "In r²SCAN+rVV10, a gap as narrow as this crystal's is often half the real one, or less."], "on_the_method": {"known_error": "These bands' gap is far from HSE06's, which our tests don't cover, and a light band's mass can then be off by a factor of two or more."}}, "run_times": {"this_property": ["r²SCAN+rVV10 single point with band energies, 2 runs (6 atoms, 196 k-points): 6 s (bands at 1 k-point) and 7 s (bands at 42 k-points) on 4 vCPUs (Intel Xeon).", "r²SCAN+rVV10 single point with band energies, 5 runs (6 atoms, 196 k-points): from 5 s (bands at 138 k-points) to 10 s (bands at 320 k-points) on 16 vCPUs (Intel Xeon), summing to 34 s.", "BoltzTraP2, band interpolation and Boltzmann transport (6 atoms, 3 bands, 642 irreducible k-points): 21 s on 4 vCPUs (AMD EPYC).", "Together these used 11 vCPU-minutes."]}}